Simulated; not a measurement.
{"formula": "Gd2TcGa6", "space_group": "Fm-3m", "property": "Bader charges", "method": {"name": "r²SCAN, with Bader's analysis of the density", "program": "our DFT code", "known_error": "In our tests on over 100 crystals, our DFT code's and VASP's mean charges of an element differed by 0.01 e in the median, and by about 0.3 e at most, in perchlorates, where our DFT code's match a calculation with all the electrons."}, "notes": ["A Bader charge is not an oxidation state: in a salt it's usually smaller, and in an alloy it also counts how the atoms share the space.", "Our own script averages the atoms' charges, and gives any maximum of the density on a bond between two like atoms of a non-metal or metalloid to those atoms.", "Electrons between the atoms, as in an electride, count as an atom's unless the density has a maximum there.", "The remaining notes are on the crystal's structure and ground state.", "r²SCAN can give a metal moments that are too large, or that the real one lacks, and can choose the wrong order."], "caution": "The crystal's structure or ground state is in some doubt; see the notes after the results.", "structure": {"cell": {"a": 8.789}, "sites": [["Gd", "8c", 0.25, 0.25, 0.25], ["Tc", "4a", 0, 0, 0], ["Ga", "24e", 0.2859, 0, 0]], "relaxed_in": "r²SCAN", "starting_structure": "a guess, made by putting other elements into another crystal's structure, and relaxing or resizing it with learned potentials"}, "values": {"mean_charges_e": {"Gd": 1.51, "Tc": -0.41, "Ga": -0.43}, "mean_basin_volumes_Å3": {"Gd": 18.1, "Tc": 20.1, "Ga": 18.9}}, "ground_state": {"method": "r²SCAN", "program": "our DFT code", "energy_above_hull_meV_per_atom": 17, "magnetic_order": "ferrimagnetic", "kind_of_order_is_decided_in_this_method": false}, "notes_on_the_results": {"notes": ["The remaining notes are on the crystal's structure and ground state.", "The magnetic order is undecided, since the lowest states are too close to rank with confidence."]}, "run_times": {"this_property": ["Our DFT code, r²SCAN single point with Bader charges (9 atoms, 8×8×8 k-mesh, spin-polarised): 71 s on 4 vCPUs (Intel Xeon)."]}}